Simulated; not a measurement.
{"formula": "GaGePo", "space_group": "R-3m", "property": "band gap", "method": {"name": "HSE06, without phonons or spin–orbit coupling, but for the values that name the coupling", "program": "dft", "known_error": "In our tests on 27 semiconductors to which it gave under 1 eV, HSE06 missed the measured gap by 0.2 eV on average."}, "notes": ["The change that spin–orbit coupling makes to the gap is from HSE06 made self-consistent with it.", "The gap with the coupling is the one to compare with measurement.", "In our tests on 16 gaps under 4 eV, HSE06 with the coupling was 0.2 eV narrower than measured on average, and it can be 1 eV narrower in an ionic crystal.", "Coordinates of k are in the reciprocal axes of the conventional cell.", "The remaining notes are on the crystal's structure and ground state.", "Nearly all the compounds of Po from which the hull is built are copies of like elements' compounds, so a missing competing phase is likelier than usual."], "caution": "Some of these results are doubtful; see the notes after them.", "values": {"band_gap_eV": 0.16, "gap_type": "direct", "valence_top_at": "zone-boundary point k = (0, 0, 1.5)", "conduction_bottom_at": "zone-boundary point k = (0, 0, 1.5)", "least_direct_gap_eV": 0.16, "band_gap_with_spin_orbit_eV": 0.06, "gap_type_with_spin_orbit": "indirect", "least_direct_gap_with_spin_orbit_eV": 0.1}, "structure": {"cell": {"a": 4.13, "c": 35.462}, "sites": [["Ga", "6c", 0, 0, 0.246], ["Ge", "6c", 0, 0, 0.1775], ["Po", "6c", 0, 0, 0.3828]], "relaxed_in": "r²SCAN+rVV10", "starting_structure": "a guess, made by putting other elements into another crystal's structure, with its cell estimated from like compounds, by learned potentials and a fit to DFT's volumes"}, "ground_state": {"method": "r²SCAN+rVV10", "program": "dft", "energy_above_hull_meV_per_atom": 14, "band_gap_eV": 0.0, "band_gap_with_spin_orbit_eV": 0.0, "magnetic_order": "none"}, "notes_on_the_results": {"notes": ["In so narrow a gap the coupling may have inverted the bands, which this calculation doesn't check.", "The remaining notes are on the crystal's structure and ground state.", "The ground state's bands, in r²SCAN+rVV10, touch or overlap only slightly, and that functional can close a real gap."]}, "run_times": {"this_property": ["HSE06 single point with band energies, 3 runs (6 atoms, 100 k-points, bands at 3 k-points): 34 to 63 s each on 16 vCPUs (Intel Xeon), summing to 2.4 min.", "HSE06+SOC single point with band energies, 4 runs (6 atoms, 100 k-points): from 2.9 min (bands at 2 k-points) to 35 min (bands at 19 k-points) on 16 vCPUs, summing to 90 min.", "Together these used 25 vCPU-hours."]}}